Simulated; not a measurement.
{"series": "Adsorption of oxidants on fluorinated rutile GeO₂(110), with 5.6 terminal F and 5.6 bridging F per nm²", "what_changes": "the oxidant", "about": "These values are gathered from the members' own records, and the series may have further members that aren't given here. A pair of members is compared in the methods that have both. The methods disagree on it if two put it in opposite orders, each by more than any stated margin, and it's otherwise too close to tell if one is within that margin. Signs are counted likewise. A percentage is null where the mean size is within the margin. Agreement between methods doesn't show that they're right.", "quantities": [{"quantity": "adsorption energy, in eV", "methods_and_checks": ["Plane-wave PAW DFT, with one adsorbate in a periodic slab's cell. A learned potential proposed the poses, r²SCAN+rVV10 relaxed the best, and the other functionals took its lowest structure, which they relaxed again on metals and left as it was elsewhere, so another form may be lower in them. Each value is for the lowest structure found in which the adsorbate stays whole, counted from the clean slab and the free adsorbate, and is negative for binding. A member that reacted in every start, or in effect in its lowest structure, is missing. Reactions weren't searched for and no barrier was calculated, so a member with no remark on a lower product may be only metastable too. Members can also differ in their cell, as each one's coverage shows, and unlike surfaces in their slab's thickness and in how fully they're ended."], "members": [{"member": "H2O", "note": "0.9 per nm²; hydrogen-bonded; its class is unchecked against measurements", "r²SCAN+rVV10": -0.35, "rev-vdW-DF2": -0.28, "RPBE-D3": -0.25, "HSE06-D3": -0.29, "ωB97M-V": -0.32}, {"member": "O2", "note": "0.9 per nm²; no bond to the surface; its class is unchecked against measurements", "r²SCAN+rVV10": -0.13, "rev-vdW-DF2": -0.1, "RPBE-D3": -0.08, "HSE06-D3": -0.1, "ωB97M-V": -0.12}, {"member": "O3", "note": "0.9 per nm²; no bond to the surface; its class is unchecked against measurements", "r²SCAN+rVV10": -0.28, "rev-vdW-DF2": -0.2, "RPBE-D3": -0.15, "HSE06-D3": -0.19, "ωB97M-V": -0.25}], "agreement": {"margin": 0.05, "all methods": {"on_each_member's_sign": {"agree": 3, "disagree": 0}, "on_each_pair's_order": {"agree": 3, "disagree": 0}}, "rev-vdW-DF2 against r²SCAN+rVV10": {"on_each_member's_sign": {"agree": 3, "disagree": 0}, "on_each_pair's_order": {"agree": 3, "disagree": 0}, "mean_difference": 0.06, "mean_absolute_difference_as_percent_of_the_mean_size": 23.7, "mean_absolute_difference_in_changes_between_members_as_percent_of_their_mean_size": 22.7}, "RPBE-D3 against r²SCAN+rVV10": {"on_each_member's_sign": {"agree": 3, "disagree": 0}, "on_each_pair's_order": {"agree": 3, "disagree": 0}, "mean_difference": 0.0933, "mean_absolute_difference_as_percent_of_the_mean_size": 36.8, "mean_absolute_difference_in_changes_between_members_as_percent_of_their_mean_size": 36.4}, "HSE06-D3 against r²SCAN+rVV10": {"on_each_member's_sign": {"agree": 3, "disagree": 0}, "on_each_pair's_order": {"agree": 3, "disagree": 0}, "mean_difference": 0.06, "mean_absolute_difference_as_percent_of_the_mean_size": 23.7, "mean_absolute_difference_in_changes_between_members_as_percent_of_their_mean_size": 27.3}, "ωB97M-V against r²SCAN+rVV10": {"on_each_member's_sign": {"agree": 3, "disagree": 0}, "on_each_pair's_order": {"agree": 3, "disagree": 0}, "mean_difference": 0.0233, "mean_absolute_difference_as_percent_of_the_mean_size": 9.2, "mean_absolute_difference_in_changes_between_members_as_percent_of_their_mean_size": 9.1}}}]}